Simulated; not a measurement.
{"material": "Fm-3m BaO(100) on I4mm BaSrTi₂O₆(110) [perovskite (100)]", "family": "junctions of semiconductors and insulators", "design": {"substrate": "BaSrTi2O6", "film": "BaO", "fit": 1}, "method": "One abrupt interface between two stoichiometric slabs in vacuum, at 0 K, with the film strained to the substrate. Indices are on the axes of each space group's standard setting. Each crystal was relaxed beforehand in r²SCAN+rVV10 in VASP. The learned potential PET-MAD ranked its faces and endings, and with D3 chose the arrangement, and but for magnetic metals and some other magnets set the film's thinning and inner displacements and each slab's far face, which DFT holds as they are. r²SCAN+rVV10 in our DFT code (PAW, 480 eV, dipole correction) relaxed up to 6 Å on each side of the interface, and the same atoms of each slab alone, for up to three pairs of endings. The values are those of the pair with the highest work of separation less the cost of its two cuts, which is the potential's less what the bare slabs gain in DFT. Band edges are those of the unstrained bulk crystals in HSE06, plus any spin–orbit shift from r²SCAN in VASP, lined up by the atoms' potentials in each slab's middle, and followed to the interface along any field there.", "check_against_measurements": {"summary": "The valence offsets were compared with published measurements on 103 pairs, whatever face was measured, and the conduction offsets on 40, many of them derived from measured gaps. They were 0.91 and 0.93 eV off (root mean square). Half of the valence offsets were within 0.38 eV, but 19 missed by over 1 eV, and the worst by 3.9 eV. Sorted afterwards, those with a face that is said to be made neutral by a partly filled plane, or with a warning of a field, did no better than predicting no change, and those with a gap of over 6 eV were about 1.2 eV off. The work and the dipole are unchecked. About a fifth of the library was added after this comparison: most of its magnets, ordered alloys and semimetals, every crystal of over 24 atoms, and those with Pr, Nd or a noble gas.", "properties": {"valence offset": {"bar": "missed, with a mean error in a change of 0.92 eV, against a bar of 0.35 and 1.76 for predicting no change", "least_change_taken_as_resolved": "0.95 eV"}, "conduction offset": {"bar": "missed, with a mean error in a change of 0.70 eV, against a bar of 0.35 and 1.42 for predicting no change", "least_change_taken_as_resolved": "0.95 eV"}}}, "known_limit": "Our DFT code often warns that a k-mesh, which is shifted off Γ, lacks the crystal's symmetry. For 107 bulk crystals with that warning, the HSE06 gaps were within 0.1 eV of VASP's. Its effect on the slabs is untested.", "warnings": ["BaSrTi₂O₆ is a small ordered cell, which stands for a crystal whose mixed atoms are usually disordered. Its gap and band edges may differ from a random one's by a few tenths of an eV.", "Nothing tests how far the two crystals would react in time, or whether this interface could be grown. Other faces, endings or oxygen contents can give very different values."], "substrate": {"formula": "BaSrTi2O6", "space_group": "I4mm", "lattice_lengths_A": [5.577, 5.577, 7.928], "face": "(110)", "cells_in_the_ending": 1, "outer_planes_before_relaxing": "Ti₂O₄, BaSrO₂ at 2.0 Å", "on_the_relaxed_bare_face": "each element's outermost atom lies at a depth of 0.0 Å for O, 0.1 Å for Ti, 1.8 Å for Sr and 1.9 Å for Ba", "hse06_gap_eV": 3.31, "r2scan_rvv10_gap_without_spin_orbit_coupling_eV": 2.23, "spin_orbit_coupling_included": true, "bare_ionisation_energy_eV": 7.32, "bare_electron_affinity_eV": 4.01}, "film": {"formula": "BaO", "space_group": "Fm-3m", "lattice_lengths_A": [5.516, 5.516, 5.516], "face": "(100)", "cells_in_the_ending": 1, "outer_planes_before_relaxing": "BaO, BaO at 2.8 Å", "on_the_relaxed_bare_face": "each element's outermost atom lies at a depth of 0.0 Å for Ba and 0.1 Å for O", "note": "The lattice lengths are the unstrained crystal's, and the bare levels the strained film's.", "hse06_gap_eV": 3.23, "r2scan_rvv10_gap_without_spin_orbit_coupling_eV": 2.27, "spin_orbit_coupling_included": true, "bare_ionisation_energy_eV": 4.2, "bare_electron_affinity_eV": 0.97}, "fit": "2 cells of BaO(100) on 1 of BaSrTi₂O₆(110), with [010] along [1-11], in 31.3 Å² and 78 atoms; the film is strained by +1.6% and +1.1% in the plane and −0.6% along its normal", "values": {"valence_offset_eV": 0.13, "conduction_offset_eV": 0.05, "work_of_separation_J_per_m2": 3.03, "shortest_distance_across_A": 1.96, "interface_dipole_eV": -2.99, "alignment": "between types I and II, as the two conduction edges are nearly level"}, "standard_errors": {}, "definitions": {"valence_offset_eV": "The film's valence edge less the substrate's.", "conduction_offset_eV": "The film's conduction edge less the substrate's.", "work_of_separation_J_per_m2": "The energy to part the interface into two relaxed slabs, with the film still strained.", "shortest_distance_across_A": "The shortest distance between an atom of the substrate and one of the film.", "interface_dipole_eV": "How far joining raises the film's levels against the substrate's, from where a common vacuum level puts them."}, "search": ["the learned potential PET-MAD, with D3's dispersion, relaxed 32 placings of 2 pairs of endings, and has a work of separation of 3.06 J/m² for this one", "BaSrTi₂O₆ ends, before relaxing and in one cell of its face, in Ti₂O₄, BaSrO₂ at 2.0 Å", "BaO ends, before relaxing and in one cell of its face, in BaO, BaO at 2.8 Å", "BaSrTi₂O₆'s indices are on its ordered cell's axes, and its (110) is the (100) face of its parent perovskite"], "other_endings": [], "bonding": "shortest distance across 1.96 Å (O–Ti, the film's atom first); contacts within 1.17 times their covalent radii and 0.7 Å of both atoms' shortest: O–Ti 6.4 per nm² at 1.96 Å, Ba–O 25.6 per nm² at 2.74–2.80 Å", "structure": {"cell_A": [[5.592, 0.0, 0.0], [-0.029, 5.591, 0.0], [0.0, 0.0, 50.4]], "symbols": "Ba Sr O O O Ti Ti O O O Ba Sr O O O Ti Ti O O O Ba Sr O O O Ti Ti O O O Ba Sr O O O Ti Ti O O O Ba Sr O O O Ti Ti O O O Ba O Ba O Ba O Ba O Ba O Ba O Ba O Ba O Ba O Ba O Ba O Ba O Ba O Ba O", "substrate_atoms": 50, "positions_from_the_learned_potential_A": [[2.77, 2.82, 7.16], [0.0, 0.01, 7.44], [2.72, 0.03, 7.17], [5.54, 2.87, 7.17], [1.34, 4.23, 9.11], [2.79, 0.01, 9.07], [-0.01, 2.8, 9.07], [4.12, 4.24, 9.09], [1.35, 1.45, 9.09], [4.15, 1.43, 9.08], [5.57, 0.02, 11.12], [2.78, 2.81, 11.12], [5.51, 2.84, 11.1], [2.75, 0.06, 11.1], [4.13, 1.45, 13.05], [-0.01, 2.79, 13.05], [2.77, 5.59, 13.05], [1.33, 1.46, 13.05], [4.11, 4.25, 13.05], [1.32, 4.25, 13.06], [2.76, 2.82, 15.02], [5.58, 0.01, 15.02], [2.74, 0.05, 15.02], [5.53, 2.85, 15.02], [1.32, 4.25, 16.99], [2.77, 5.59, 17.0], [-0.01, 2.79, 17.0], [4.11, 4.25, 17.0], [1.33, 1.46, 17.0], [4.13, 1.45, 17.0], [5.57, 0.02, 18.97], [2.77, 2.8, 18.97], [5.52, 2.84, 18.97], [2.75, 0.06, 18.97], [4.12, 1.44, 20.93], [0.02, 2.81, 20.94], [2.83, 0.02, 20.94], [1.32, 1.45, 20.94], [4.1, 4.25, 20.93], [1.31, 4.23, 20.94], [2.77, 2.83, 22.89], [0.02, 0.03, 22.89], [2.72, 0.04, 22.9], [5.52, 2.84, 22.9], [1.31, 4.24, 24.87], [2.82, 0.02, 24.9], [0.0, 2.82, 24.9], [4.13, 4.26, 24.87], [1.32, 1.44, 24.87], [4.14, 1.42, 24.87], [5.58, 0.03, 43.24], [2.78, 0.01, 43.12], [2.78, 0.04, 40.54], [5.56, 0.03, 40.6], [5.58, 0.03, 37.79], [2.78, 0.03, 37.79], [2.78, 0.03, 35.05], [5.58, 0.03, 35.05], [5.58, 0.03, 32.31], [2.78, 0.03, 32.31], [2.78, 0.03, 29.6], [5.56, 0.02, 29.59], [2.76, 2.83, 26.8], [2.74, 0.04, 26.85], [2.77, 2.83, 43.24], [5.56, 2.81, 43.12], [5.57, 2.83, 40.54], [2.75, 2.83, 40.6], [2.77, 2.83, 37.79], [5.56, 2.83, 37.79], [5.56, 2.83, 35.05], [2.77, 2.83, 35.05], [2.77, 2.83, 32.31], [5.56, 2.83, 32.31], [5.56, 2.83, 29.59], [2.76, 2.82, 29.57], [5.57, 0.03, 26.8], [5.53, 2.83, 26.85]], "relaxed_positions_A": [[2.77, 2.82, 7.16], [0.0, 0.01, 7.44], [2.72, 0.03, 7.17], [5.54, 2.87, 7.17], [1.34, 4.23, 9.11], [2.79, 0.01, 9.07], [-0.01, 2.8, 9.07], [4.12, 4.24, 9.09], [1.35, 1.45, 9.09], [4.15, 1.43, 9.08], [5.57, 0.02, 11.12], [2.78, 2.81, 11.12], [5.51, 2.84, 11.1], [2.75, 0.06, 11.1], [4.13, 1.45, 13.05], [-0.01, 2.79, 13.05], [2.77, 5.59, 13.05], [1.33, 1.46, 13.05], [4.11, 4.25, 13.05], [1.32, 4.25, 13.06], [2.76, 2.82, 15.02], [5.58, 0.01, 15.02], [2.74, 0.05, 15.02], [5.53, 2.85, 15.02], [1.32, 4.25, 16.99], [2.77, 5.59, 17.0], [-0.01, 2.79, 17.0], [4.11, 4.25, 17.0], [1.33, 1.46, 17.0], [4.13, 1.45, 17.0], [5.57, 0.02, 18.97], [2.77, 2.8, 18.97], [5.52, 2.84, 18.97], [2.75, 0.06, 18.97], [4.12, 1.44, 20.93], [0.02, 2.81, 20.94], [2.83, 0.02, 20.94], [1.32, 1.45, 20.94], [4.1, 4.25, 20.93], [1.31, 4.23, 20.94], [2.77, 2.83, 22.89], [0.01, 0.02, 22.89], [2.73, 0.04, 22.9], [5.52, 2.84, 22.9], [1.31, 4.24, 24.87], [2.81, 0.02, 24.9], [-0.0, 2.82, 24.9], [4.13, 4.26, 24.87], [1.32, 1.43, 24.87], [4.14, 1.42, 24.87], [5.57, 0.03, 43.24], [2.77, 0.01, 43.12], [2.78, 0.04, 40.54], [5.56, 0.03, 40.6], [5.57, 0.03, 37.79], [2.78, 0.03, 37.79], [2.78, 0.03, 35.05], [5.57, 0.03, 35.05], [5.57, 0.03, 32.31], [2.78, 0.03, 32.31], [2.78, 0.03, 29.58], [5.57, 0.03, 29.61], [2.76, 2.83, 26.8], [2.75, 0.04, 26.86], [2.76, 2.83, 43.24], [5.55, 2.81, 43.12], [5.56, 2.83, 40.54], [2.75, 2.83, 40.6], [2.76, 2.83, 37.79], [5.56, 2.83, 37.79], [5.56, 2.83, 35.05], [2.76, 2.83, 35.05], [2.76, 2.83, 32.31], [5.56, 2.83, 32.31], [5.56, 2.83, 29.58], [2.76, 2.82, 29.59], [5.57, 0.03, 26.8], [5.53, 2.84, 26.86]], "largest_force_eV_per_A": 0.023}, "run_times": ["structure search with the learned potential PET-MAD and D3 (78 atoms): 155 s on 16 vCPUs (Intel Xeon).", "r²SCAN+rVV10 potentials and edges of a bulk crystal in our DFT code, 2 runs (2 to 10 atoms): 4 to 10 s each on 16 vCPUs (AMD EPYC).", "HSE06 band edges of a bulk crystal in our DFT code, 2 runs (2 to 10 atoms): 5 to 11 s each on 16 vCPUs (AMD EPYC).", "r²SCAN+rVV10 relaxation of a slab in our DFT code, 3 runs (28 to 78 atoms): 37 to 130 s each on 16 vCPUs (AMD EPYC).", "r²SCAN+rVV10 single point of a slab in our DFT code, 3 runs (28 to 78 atoms): 13 to 50 s each on 16 vCPUs (AMD EPYC)."]}